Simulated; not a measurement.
{"formula": "Ca5Cu3", "space_group": "I4/mcm", "property": "Bader charges", "method": {"name": "r²SCAN, with Bader's analysis of the density", "program": "our DFT code", "known_error": "In our tests on over 100 crystals, our DFT code's and VASP's mean charges of an element differed by 0.01 e in the median, and by about 0.3 e at most, in perchlorates, where our DFT code's match a calculation with all the electrons."}, "notes": ["Sites are numbered by element in the order of the structure's list, and are given only where an element's atoms differ by 0.05 e or more.", "A Bader charge is not an oxidation state: in a salt it's usually smaller, and in an alloy it also counts how the atoms share the space.", "Our own script averages the atoms' charges, and gives any maximum of the density on a bond between two like atoms of a non-metal or metalloid to those atoms.", "Electrons between the atoms, as in an electride, count as an atom's unless the density has a maximum there."], "structure": {"cell": {"a": 7.644, "c": 14.771}, "sites": [["Ca", "4c", 0, 0, 0], ["Ca", "16l", 0.1729, 0.6729, 0.1434], ["Cu", "4a", 0, 0, 0.25], ["Cu", "8h", 0.3886, 0.8886, 0]], "relaxed_in": "r²SCAN", "starting_structure": "a guess, made by putting other elements into another crystal's structure, and relaxing or resizing it with learned potentials"}, "values": {"mean_charges_e": {"Ca": 1.21, "Cu": -2.0}, "charges_of_unlike_sites_e": {"Cu1": -2.55, "Cu2": -1.73}, "mean_basin_volumes_Å3": {"Ca": 17.9, "Cu": 41.8}, "electrons_outside_the_atoms_per_formula_unit": 0.04}, "ground_state": {"method": "r²SCAN", "program": "our DFT code", "energy_above_hull_meV_per_atom": 31, "magnetic_order": "none"}, "notes_on_the_results": {"notes": ["The density has maxima away from the nuclei, whose 0.04 electrons per formula unit belong to no atom."]}, "run_times": {"this_property": ["Our DFT code, r²SCAN single point with Bader charges (16 atoms, 200 k-points): 46 s on 4 vCPUs (AMD EPYC)."]}}